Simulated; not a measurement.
{"series": "Local modes of Sn_Si–O_i in α-quartz SiO₂, by charge", "what_changes": "the charge", "about": "These values are gathered from the members' own records, and the series may have further members that aren't given here. A pair of members is compared in the methods that have both. The methods disagree on it if two put it in opposite orders, each by more than any stated margin, and it's otherwise too close to tell if one is within that margin. Signs are counted likewise. A percentage is null where the mean size is within the margin. Agreement between methods doesn't show that they're right.", "quantities": [{"quantity": "the harmonic wavenumber of the highest local vibrational mode of the defect's light atoms and their neighbours, in cm⁻¹", "methods_and_checks": ["Plane-wave PAW DFT in VASP, by finite displacements, in cells of 64 to 224 sites. Each method relaxes the defect itself, on one fixed lattice. A mode counts as local only outside the host's phonon bands, so a defect with none may still vibrate faster than one whose mode lies in a gap between them. Another method's value is for the mode that is highest in r²SCAN, though it may not be that method's own highest. It's r²SCAN's value times their ratio, which may be from a smaller cell or fewer k-points. A small v is a vacancy. For modes of heavier atoms, r²SCAN passed a check against 45 measured lines in semiconductors, with none in an oxide. It found no mode for one. Its harmonic values of the rest were 2.0% off on average and 9% at worst, and its changes between defects in one host were 8% off, with the right sign in 269 of the 270 that were over 3%. HSE06 was about 2% off, and PBEsol and RPBE 3 to 4% too low."], "members": [{"member": "-2", "note": "In r²SCAN no such mode was found."}, {"member": "0", "note": "In r²SCAN it lies in the gap between the host's phonon bands, from 861 to 1062 cm⁻¹. The light atom with the largest share is O (24%), which is nearest to O at 1.51 Å and Sn at 1.97 Å.", "r²SCAN": 925.0, "HSE06": 1006.0, "PBEsol": 918.0, "RPBE": 886.0}, {"member": "+2", "note": "In r²SCAN it lies 20% above the host's phonon bands. The light atom with the largest share is O (50%), which is nearest to O at 1.22 Å.", "r²SCAN": 1465.0, "HSE06": 1642.0, "PBEsol": 1402.0, "RPBE": 1361.0}], "agreement": {"margin": 10.0, "all methods": {"on_each_member's_sign": {"agree": 2, "disagree": 0}, "on_each_pair's_order": {"agree": 1, "disagree": 0}}, "HSE06 against r²SCAN": {"on_each_member's_sign": {"agree": 2, "disagree": 0}, "on_each_pair's_order": {"agree": 1, "disagree": 0}, "mean_difference": 129.0, "mean_absolute_difference_as_percent_of_the_mean_size": 10.8, "mean_absolute_difference_in_changes_between_members_as_percent_of_their_mean_size": 17.8}, "PBEsol against r²SCAN": {"on_each_member's_sign": {"agree": 2, "disagree": 0}, "on_each_pair's_order": {"agree": 1, "disagree": 0}, "mean_difference": -35.0, "mean_absolute_difference_as_percent_of_the_mean_size": 2.9, "mean_absolute_difference_in_changes_between_members_as_percent_of_their_mean_size": 10.4}, "RPBE against r²SCAN": {"on_each_member's_sign": {"agree": 2, "disagree": 0}, "on_each_pair's_order": {"agree": 1, "disagree": 0}, "mean_difference": -71.5, "mean_absolute_difference_as_percent_of_the_mean_size": 6.0, "mean_absolute_difference_in_changes_between_members_as_percent_of_their_mean_size": 12.0}}}]}